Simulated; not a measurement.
{"material": "R-3m Ti₈C₅(01-12) on I4/mmm BaO₂(001)", "family": "metals on semiconductors and insulators", "design": {"substrate": "BaO2", "film": "Ti8C5", "fit": 1}, "method": "Our DFT code. r²SCAN+rVV10 with PAW at 480 eV and a dipole correction, on two stoichiometric slabs that meet at one interface, in vacuum. A metal's slab is about 12 Å thick, and another's about 18 to 22 Å, or less in the densest crystals. The learned potential PET-MAD, with D3, thins the strained film, relaxes each slab's far face, and searches the placings of a few stored endings. It moves a magnetic metal, and some other magnets, only as a whole, and those thin as a usual metal does. For up to three pairs of endings, DFT then relaxes up to 6 Å on each side of the interface, with the rest of the film rigid, and the same atoms of each slab alone. The values are those of the pair with the highest work of separation less the cost of its two cuts, which is the potential's less what the bare slabs gain in DFT. Band edges are the unstrained bulk crystals' in HSE06, plus spin–orbit shifts from r²SCAN in VASP where an element is as heavy as Cu (in a magnet, only with Se, Br, Te or I). They are lined up by the atoms' potentials in each slab's middle, and followed to the interface along any field there. Where a metal's carriers enter r²SCAN's own bands, they are read just behind the relaxed atoms. The crystals were relaxed once beforehand in VASP's r²SCAN+rVV10, and PET-MAD ranked their faces.", "check_against_measurements": {"summary": "The barriers were compared with published measurements on 249 pairs, whatever face was measured and with a pair's two barriers related by its measured gap, and were 0.45 eV off for electrons and 0.53 for holes (root mean square), with the largest misses on wide gaps. Their differences between two substrates under one metal beat predicting none, though for electrons only narrowly without the gaps of over 5 eV, but those between two metals on one substrate didn't: they were 0.44 eV off against 0.38, though 70% of those measured at 0.2 eV or more had the right sign. The works were compared with those of 62 pairs, mostly from liquid drops on ceramics or glass and then raised by 28% (the median by which the solid metals' calculated surface energies exceed their liquids' measured surface tensions), and were 0.76 J/m² too high on average, most of all on nitrides, SiC and diamond, and their differences were worse than predicting none (1.04 against 0.54 J/m²). The dipole is unchecked. Where two metals' barriers were calculated to differ by 0.65 eV or more, the measured difference was typically a third of that, so a ranking of metals is the calculation's, and may not hold in real contacts. The 25 electron barriers that were calculated at 0.6 eV or less, with 1.5 eV or more for holes, were 0.5 eV too low on average. About a fifth of the library was added after this comparison: most of its magnets, ordered alloys and semimetals, every crystal of over 24 atoms, and those with Pr, Nd or a noble gas. Eleven electron barriers with those metals, seven of them Cr's, were then 0.77 eV off, or 0.43 without Cr on BN, which was 2.2 eV too low. Three more were stopped unfinished.", "properties": {"electron barrier": {"bar": "missed, with an error in a change of substrate of 0.63 eV, against a bar of 0.40 and 1.31 for predicting no change", "least_change_taken_as_resolved": "0.65 eV"}, "hole barrier": {"bar": "missed, with an error in a change of substrate of 0.80 eV, against a bar of 0.40 and 1.71 for predicting no change", "least_change_taken_as_resolved": "0.8 eV"}}, "failed": {"a barrier's change between two metals on one substrate": "an error of 0.44 eV, against a bar of 0.40 and 0.38 for predicting no change", "work of separation": "an error in a change of 1.04 J/m², against a bar of 0.45 and 0.54 for predicting no change"}}, "known_limit": "Against measurements of liquid metals on crystals with a gap, this method's works of separation did worse than predicting no change. They are those of ideal, clean faces, and can be many times the measured ones, above all on diamond, SiC and nitrides. Our DFT code often warns that a k-mesh, which is shifted off Γ, lacks the crystal's symmetry. For 107 bulk crystals with that warning, the HSE06 gaps were within 0.1 eV of VASP's. Its effect on the slabs is untested.", "no_result": "In the learned potential PET-MAD the two crystals' atoms mix at once, so the search found no abrupt interface.", "run_times": ["HSE06 band edges of a bulk crystal in our DFT code (3 atoms): 8 s on 16 vCPUs (AMD EPYC).", "r²SCAN+rVV10 potentials and edges of a bulk crystal in our DFT code (3 atoms): 4 s on 16 vCPUs (Intel Xeon)."]}